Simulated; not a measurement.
{"formula": "CrVSe5", "space_group": "P2_1/m", "property": "orbital make-up of the electronic states", "method": {"name": "r²SCAN+rVV10, with Löwdin's projections of the states", "program": "our DFT code", "known_error": "In our tests on 61 crystals, our DFT code and VASP agreed within 0.05 eV on a centre and 1 point on a share nine times in ten, but another choice of orbitals often changes a share by 10 to 60% of itself, and typically moves a centre by 0.1 eV, or by 0.3 for an early metal's d and 0.7 for a metal's p."}, "notes": ["Our DFT code projects the states on free atoms' orbitals, made orthogonal by Löwdin's method, and our own script averages over energy, so counts and shares are approximate.", "A shell's centre is the mean energy of the middle 80% of its filled states, over all its element's atoms, and its marks are the means around their 10% and 90% points. Its count includes its share of the bonds, so a formally empty shell has one too.", "Energies are from the Fermi level, and states are counted down to −17 eV. A shell may have gaps between its marks, so its centre is a mean and needn't be a level. Weight in a distant band can pull a mark far out, and the centre too.", "Densities of states are of both spins, and are converged to about 5%, except beside narrow peaks and in dips. Those at the Fermi level are averaged over about 0.1 eV, so beside a steep edge they take in its tail.", "The rest of the states lies in shells that aren't named, such as most elements' outer s, or in no orbital, as between the atoms. Most metals' empty p shells aren't projected on, so their neighbours' counts and shares take in part of that weight.", "These states are calculated without spin–orbit coupling, which would split Se 4p.", "The remaining notes are on the crystal's structure and ground state.", "A non-collinear magnetic order, of which none was calculated, may be lower.", "Without a U, r²SCAN+rVV10 can turn an insulating sulfide or selenide with moments into a metal, as r²SCAN did GaV₄S₈ in our tests, though most such metals had no gap in HSE06 either.", "r²SCAN+rVV10 can give a metal moments that are too large, or that the real one lacks, and can choose the wrong order."], "caution": "The crystal's structure or ground state is in some doubt; see the notes after the results.", "structure": {"cell": {"a": 9.186, "b": 3.389, "c": 10.381, "beta": 115.91}, "sites": [["Cr", "2e", 0.063, 0.25, 0.3877], ["V", "2e", 0.7732, 0.25, 0.8679], ["Se", "2e", 0.0184, 0.25, 0.1309], ["Se", "2e", 0.1511, 0.25, 0.6509], ["Se", "2e", 0.3277, 0.25, 0.0028], ["Se", "2e", 0.4554, 0.25, 0.2498], ["Se", "2e", 0.727, 0.25, 0.5973]], "relaxed_in": "r²SCAN+rVV10", "starting_structure": "a guess, made by putting other elements into another crystal's structure, and relaxing or resizing it with learned potentials"}, "values": {"filled_shells": {"Cr 3d": {"electrons_per_atom": 4.8, "centre_eV": -1.99, "lower_mark_eV": -4.9, "upper_mark_eV": -0.6}, "V 3d": {"electrons_per_atom": 3.8, "centre_eV": -2.09, "lower_mark_eV": -5.8, "upper_mark_eV": -0.4}, "Se 4p": {"electrons_per_atom": 4.3, "centre_eV": -3.18, "lower_mark_eV": -5.7, "upper_mark_eV": -0.9}}, "states_at_the_fermi_level_per_eV_per_atom": 0.28, "mean_states_per_eV_per_atom_in_ranges_from_the_fermi_level": {"−1.5 to 0 eV": 0.73, "−0.3 to 0 eV": 0.51, "0 to 0.3 eV": 0.26, "0 to 1.5 eV": 0.31}, "shares_at_the_fermi_level_percent": {"Se 4p": 50, "V 3d": 36, "Cr 3d": 12, "the rest": 3}, "states_at_the_fermi_level_per_eV_per_atom_of_its_element": {"Cr 3d": 0.23, "V 3d": 0.7, "Se 4p": 0.2}}, "ground_state": {"method": "r²SCAN+rVV10", "program": "our DFT code", "energy_above_hull_meV_per_atom": 30, "magnetic_order": "antiferromagnetic"}, "notes_on_the_results": {"notes": ["Within 1.5 eV of the Fermi level the density of states, per eV and atom and averaged over about 0.1 eV, is highest (0.89) at −1.40 eV. Within 1.5 eV of the Fermi level it is lowest (0.061) at +0.85 eV.", "The remaining notes are on the crystal's structure and ground state.", "In its magnetic order, a distortion strains the crystal by up to 0.7% and shifts atoms by up to 0.04 Å, which is averaged out in the structure that is given."]}, "run_times": {"this_property": ["Our DFT code, r²SCAN+rVV10 single point with density of states (28 atoms, 120 k-points, 616-point k-mesh for the density of states, spin-polarised): 6.4 min on 16 vCPUs (AMD EPYC)."]}}